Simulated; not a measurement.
{"series": "Thermal ALD from Rh(EtCp)(chd) and O3", "what_changes": "the film or its face", "about": "These values are gathered from the members' own records, and the series may have further members that aren't given here. A pair of members is compared in the methods that have both. The methods disagree on it if two put it in opposite orders, each by more than any stated margin, and it's otherwise too close to tell if one is within that margin. Signs are counted likewise. A percentage is null where the mean size is within the margin. Agreement between methods doesn't show that they're right.", "quantities": [{"quantity": "the lowest temperature at which the film grows, limited or not, in K", "methods_and_checks": ["Our own mean-field simulations of thermal ALD on one face of the film, every 25 °C from 50 to 650 °C, with rate constants from plane-wave DFT: rev-vdW-DF2's structures and vibrations, and each functional's single points. Doses are 10 Pa of the precursor for 2 s and 100 Pa of each co-reactant for 10 s. optB88-vdW is close kin to rev-vdW-DF2, and RPBE has no dispersion, which can give a molecule a false barrier to landing. The model has only the film's own surface and buries free carbon only where a quantity says so, so it can miss the decomposition that ends a real window. It assumes that by-products never return, so that an uphill cycle can run, that a dose of Si or B limits itself, and that just one layer of a compound film can react in a cycle, and mixes freely. It also assumes that H and a co-reactant's own species don't crowd the precursor's, though in DFT's layers they do. Many windows rest on that, so a note gives rev-vdW-DF2's value with shared crowding where it differs. Each cycle has its own list of steps, whose choice can change a carbon-bearing precursor's growth hundreds of times, and decide whether there is any. A full layer can jam, since a step's products need their whole size in it, which can give a false lack of growth. Growth can be very sensitive to those sizes: making one residue 7% smaller cut one cycle's a hundredfold, and giving fragments that differ only in H their own sizes, in place of one, moved some onsets by over 200 K, in several functionals alike. Growth counts as the film's where it's near its composition, the precursor doesn't go on depositing with its residues, and no one foreign solid stays favoured, with over one atom a nm² of its foreign elements on the face, through all the doses (in unlimited growth, the precursor's) of the last cycle, or of most of the last ones where they swing. One usually is after some dose, so a real film may be impure. Growth doesn't count as self-limited where a longer dose of the precursor, or of a co-reactant with Al or Zn, was found to raise the deposit steeply, to several layers. All four functionals put every checked deposition from a halide, a carbonyl or RuO4 too far uphill, by about half of its enthalpy's mean size, so a lack of growth, or etching, may be false even where they agree. This model missed our pass mark against published processes (70% of each outcome right, and temperatures within 50 K, better than guessing their median and 75% in order). So did an earlier version, whose cases guided its changes. It ran at its own doses, on flat faces, and is fitted to no case, but wasn't built blind to any. Growth counted, self-limited or not, at any temperature that the paper tried, unless one foreign solid stayed favoured. The figures are rev-vdW-DF2's. Its new cases are too few for a pass. Of 6 processes that grew the metal, it grew it in 3, but all of those are just old cases with one more dose. In 6 that grew an oxide or a nitride, it grew no metal, but nothing else either. For 7 precursors, its temperatures of decomposition were a mean 219 K from the published ones (42% of the absolute temperature; +162 K with its sign), or 120 K (23%; +40 K) if their carbon can become graphite, against 85 K for guessing their median. Many of the published ones are only upper bounds, and one is disputed. On the old cases, which are no test of the changes, it grew the metal in 19 of the 24 that did (RPBE in 4, and rev-vdW-DF2 in 2 if every adsorbate crowds every other), and wrongly in 3 of the 11 that didn't. It was off by 78 K (16%; +58 K) in 18 lowest reported temperatures of growth, against 47 K for guessing, and by 267 K (50%; +255 K) in 8 of decomposition, or 126 K (24%; +37 K) with graphite, against 86 K. Temperatures outside 50 to 650 °C count as those ends, and without graphite 9 of the 15 precursors didn't decompose below 650 °C. Most of the processes that grew the metal burn the ligands of Ru, Rh or Ir, and none confirms the model's growth from a chloride, or of a silicide or an aluminide. The model also missed our pass mark on published processes for Co, Cu, Ni, Pt, W and four nitrides, with no silicide or aluminide among them. They were listed beforehand, but the model was then changed after runs on closely related cycles, and a few weren't calculated. In rev-vdW-DF2 it grew the metal in 13 of 15 that did (7 if every adsorbate crowds every other, and 4 in RPBE), though two of those were only a Cu precursor's own decomposition. The count stayed at 13 until more of nitrogen's steps were added, which made it 14, but that came after these results had been seen, so the gain is no test. It grew the metal in just 2 of 12 more that had been set aside as poorer tests. It grew a conducting nitride in 2 of 10 that did, and only from 450 °C. Of 28 that gave an oxide, another nitride or nothing, it wrongly grew the conductor in 11 (4 with that crowding), and nothing in 14. With O₂ or O₃ as the only co-reactant, all 12 processes of Co, Cu, Ni and W really gave oxides, but it gave the metal in 7. It was off by a mean 122 K (23% of the absolute temperature; +89 K with its sign) in 11 lowest reported temperatures of growth, most of all on the nitrides, against 79 K for guessing their median. In 11 temperatures of decomposition, many only bounds and none on Cu or Ni, it was off by 264 K (51%; +264 K), or 135 K (26%; +84 K) with graphite, against 66 K. Those figures count as 650 °C the 2 that didn't grow below that, and the 7 that didn't decompose (1 with graphite)."], "members": [{"member": "Rh(100)", "note": "None up to 923 K in RPBE. With shared crowding, 623 K. At 300 °C rev-vdW-DF2 favours solid C after Rh(EtCp)(chd), by 0.79 eV an atom; and RhO2 after O3, by 0.44 eV an atom. The model keeps such atoms on top, for another dose to remove, so a real film may be less pure, or that solid. The precursor's carbon has no sink in the model's main runs, so any that stays shuts the face, and limits the growth by assumption. A lack of deposition by the precursor alone, or a window's upper end, is therefore no sign that it's stable. In the other limit, if its carbon can also become graphite with no barrier, which may be too easy, the precursor alone first goes on depositing at 275 °C in rev-vdW-DF2. Only bare C atoms and chains become graphite, so any other fragments can jam the face, and delay that by over 100 K. RhO2 leaves as fast as its vapour pressure in the model allows at 350 to 450 °C in RPBE. That rate is an upper bound, and the pressure can be several powers of ten off, so any etching, onset or end of growth there is unsure. Up to 400 °C the film is etched as RhO2 in only some functionals (375 to 400 °C in RPBE), so that may be their error. At 375 °C that gas's vapour pressure is about 1e-17 Pa in rev-vdW-DF2, 1e-23 Pa in r²SCAN+rVV10, 1e-18 Pa in optB88-vdW and 1e-5 Pa in RPBE. Near or below the simulated amounts of O*, DFT's layers rebuild the face or react, so their saturation is unsure, and a real face may go on reacting.", "rev-vdW-DF2": 448.0, "r²SCAN+rVV10": 498.0, "optB88-vdW": 448.0}, {"member": "Rh(111)", "note": "None up to 923 K in RPBE. With shared crowding, none. The cycles already deposit from 448 K in optB88-vdW (solid RhO2), and only the favouring of that solid keeps this from counting. How much of it would form wasn't calculated. At 300 °C rev-vdW-DF2 favours solid C after Rh(EtCp)(chd), by 0.72 eV an atom; and RhO2 after O3, by 1.18 eV an atom. The model keeps such atoms on top, for another dose to remove, so a real film may be less pure, or that solid. The precursor's carbon has no sink in the model's main runs, so any that stays shuts the face, and limits the growth by assumption. A lack of deposition by the precursor alone, or a window's upper end, is therefore no sign that it's stable. In the other limit, if its carbon can also become graphite with no barrier, which may be too easy, the precursor alone first goes on depositing at 325 °C in rev-vdW-DF2. Only bare C atoms and chains become graphite, so any other fragments can jam the face, and delay that by over 100 K. RhO2 leaves as fast as its vapour pressure in the model allows at 350 °C in RPBE. That rate is an upper bound, and the pressure can be several powers of ten off, so any etching, onset or end of growth there is unsure.", "rev-vdW-DF2": 448.0, "r²SCAN+rVV10": 473.0, "optB88-vdW": 473.0}, {"member": "Rh(211)", "note": "With shared crowding, 673 K. At 275 °C rev-vdW-DF2 favours solid C after Rh(EtCp)(chd), by 0.60 eV an atom; and RhO2 after O3, by 1.03 eV an atom. The model keeps such atoms on top, for another dose to remove, so a real film may be less pure, or that solid. At 125 to 175 °C in RPBE the deposit rises in step with the precursor's dose, though the precursor alone deposits almost nothing. That run has only the shared steps, and may crowd the precursor's own O, N or Si differently, so either result may be false. In the model all sites are alike, and each fragment and top has the best place that was found, so on this face every site can act as the step's edge, and the terraces have no paths of their own. As the precursor lands, a ligand already lets go of much of its hold on the metal, so its binding includes that, and its first barriers aren't those of the whole molecule. Whether a search finds such a form is partly chance, and can make similar precursors' binding differ by over 2 eV. The precursor's carbon has no sink in the model's main runs, so any that stays shuts the face, and limits the growth by assumption. A lack of deposition by the precursor alone, or a window's upper end, is therefore no sign that it's stable. In the other limit, if its carbon can also become graphite with no barrier, which may be too easy, the precursor alone first goes on depositing at 275 °C in rev-vdW-DF2. Only bare C atoms and chains become graphite, so any other fragments can jam the face, and delay that by over 100 K. RhO2 leaves as fast as its vapour pressure in the model allows at 375 to 650 °C in RPBE. That rate is an upper bound, and the pressure can be several powers of ten off, so any etching, onset or end of growth there is unsure. At 150 °C in rev-vdW-DF2; 175 °C in optB88-vdW the cycles don't settle, but swing, and their mean is given. Such swings need the model's uniform layer, and may not be real. Up to 400 °C the film is etched as RhO2 in only some functionals (400 °C in RPBE), so that may be their error. At 400 °C that gas's vapour pressure is about 1e-16 Pa in rev-vdW-DF2, 1e-21 Pa in r²SCAN+rVV10, 1e-17 Pa in optB88-vdW and 1e-4 Pa in RPBE. In rev-vdW-DF2 at 50 to 250 and 325 to 650 °C the cycles leave over 1.5 units of adsorbed oxide on each nm². It's crowded by its footprint, a rough rule on which the growth can depend strongly. Near or below the simulated amounts of O*, DFT's layers rebuild the face or react, so their saturation is unsure, and a real face may go on reacting.", "rev-vdW-DF2": 423.0, "r²SCAN+rVV10": 473.0, "optB88-vdW": 448.0, "RPBE": 398.0}], "agreement": {"margin": 25.0, "all methods but RPBE": {"on_each_member's_sign": {"agree": 3, "disagree": 0}, "on_each_pair's_order": {"agree": 0, "disagree": 0, "too_close_to_tell": 3}}, "all methods": {"on_each_member's_sign": {"agree": 3, "disagree": 0}, "on_each_pair's_order": {"agree": 0, "disagree": 0, "too_close_to_tell": 3}}, "r²SCAN+rVV10 against rev-vdW-DF2": {"on_each_member's_sign": {"agree": 3, "disagree": 0}, "on_each_pair's_order": {"agree": 0, "disagree": 0, "too_close_to_tell": 3}, "mean_difference": 41.7, "mean_absolute_difference_as_percent_of_the_mean_size": 9.5, "mean_absolute_difference_in_changes_between_members_as_percent_of_their_mean_size": null}, "optB88-vdW against rev-vdW-DF2": {"on_each_member's_sign": {"agree": 3, "disagree": 0}, "on_each_pair's_order": {"agree": 0, "disagree": 0, "too_close_to_tell": 3}, "mean_difference": 16.7, "mean_absolute_difference_as_percent_of_the_mean_size": 3.8, "mean_absolute_difference_in_changes_between_members_as_percent_of_their_mean_size": null}}}, {"quantity": "the lowest temperature at which one dose of the precursor by itself leaves a C atom a nm² in broken ligands, in K", "methods_and_checks": ["Our own mean-field simulations of thermal ALD on one face of the film, every 25 °C from 50 to 650 °C, with rate constants from plane-wave DFT: rev-vdW-DF2's structures and vibrations, and each functional's single points. Doses are 10 Pa of the precursor for 2 s and 100 Pa of each co-reactant for 10 s. optB88-vdW is close kin to rev-vdW-DF2, and RPBE has no dispersion, which can give a molecule a false barrier to landing. The model has only the film's own surface and buries free carbon only where a quantity says so, so it can miss the decomposition that ends a real window. It assumes that by-products never return, so that an uphill cycle can run, that a dose of Si or B limits itself, and that just one layer of a compound film can react in a cycle, and mixes freely. It also assumes that H and a co-reactant's own species don't crowd the precursor's, though in DFT's layers they do. Many windows rest on that, so a note gives rev-vdW-DF2's value with shared crowding where it differs. Each cycle has its own list of steps, whose choice can change a carbon-bearing precursor's growth hundreds of times, and decide whether there is any. A full layer can jam, since a step's products need their whole size in it, which can give a false lack of growth. Growth can be very sensitive to those sizes: making one residue 7% smaller cut one cycle's a hundredfold, and giving fragments that differ only in H their own sizes, in place of one, moved some onsets by over 200 K, in several functionals alike. Growth counts as the film's where it's near its composition, the precursor doesn't go on depositing with its residues, and no one foreign solid stays favoured, with over one atom a nm² of its foreign elements on the face, through all the doses (in unlimited growth, the precursor's) of the last cycle, or of most of the last ones where they swing. One usually is after some dose, so a real film may be impure. Growth doesn't count as self-limited where a longer dose of the precursor, or of a co-reactant with Al or Zn, was found to raise the deposit steeply, to several layers. All four functionals put every checked deposition from a halide, a carbonyl or RuO4 too far uphill, by about half of its enthalpy's mean size, so a lack of growth, or etching, may be false even where they agree. This model missed our pass mark against published processes (70% of each outcome right, and temperatures within 50 K, better than guessing their median and 75% in order). So did an earlier version, whose cases guided its changes. It ran at its own doses, on flat faces, and is fitted to no case, but wasn't built blind to any. Growth counted, self-limited or not, at any temperature that the paper tried, unless one foreign solid stayed favoured. The figures are rev-vdW-DF2's. Its new cases are too few for a pass. Of 6 processes that grew the metal, it grew it in 3, but all of those are just old cases with one more dose. In 6 that grew an oxide or a nitride, it grew no metal, but nothing else either. For 7 precursors, its temperatures of decomposition were a mean 219 K from the published ones (42% of the absolute temperature; +162 K with its sign), or 120 K (23%; +40 K) if their carbon can become graphite, against 85 K for guessing their median. Many of the published ones are only upper bounds, and one is disputed. On the old cases, which are no test of the changes, it grew the metal in 19 of the 24 that did (RPBE in 4, and rev-vdW-DF2 in 2 if every adsorbate crowds every other), and wrongly in 3 of the 11 that didn't. It was off by 78 K (16%; +58 K) in 18 lowest reported temperatures of growth, against 47 K for guessing, and by 267 K (50%; +255 K) in 8 of decomposition, or 126 K (24%; +37 K) with graphite, against 86 K. Temperatures outside 50 to 650 °C count as those ends, and without graphite 9 of the 15 precursors didn't decompose below 650 °C. Most of the processes that grew the metal burn the ligands of Ru, Rh or Ir, and none confirms the model's growth from a chloride, or of a silicide or an aluminide. The model also missed our pass mark on published processes for Co, Cu, Ni, Pt, W and four nitrides, with no silicide or aluminide among them. They were listed beforehand, but the model was then changed after runs on closely related cycles, and a few weren't calculated. In rev-vdW-DF2 it grew the metal in 13 of 15 that did (7 if every adsorbate crowds every other, and 4 in RPBE), though two of those were only a Cu precursor's own decomposition. The count stayed at 13 until more of nitrogen's steps were added, which made it 14, but that came after these results had been seen, so the gain is no test. It grew the metal in just 2 of 12 more that had been set aside as poorer tests. It grew a conducting nitride in 2 of 10 that did, and only from 450 °C. Of 28 that gave an oxide, another nitride or nothing, it wrongly grew the conductor in 11 (4 with that crowding), and nothing in 14. With O₂ or O₃ as the only co-reactant, all 12 processes of Co, Cu, Ni and W really gave oxides, but it gave the metal in 7. It was off by a mean 122 K (23% of the absolute temperature; +89 K with its sign) in 11 lowest reported temperatures of growth, most of all on the nitrides, against 79 K for guessing their median. In 11 temperatures of decomposition, many only bounds and none on Cu or Ni, it was off by 264 K (51%; +264 K), or 135 K (26%; +84 K) with graphite, against 66 K. Those figures count as 650 °C the 2 that didn't grow below that, and the 7 that didn't decompose (1 with graphite)."], "members": [{"member": "Rh(100)", "note": "None up to 923 K in RPBE. Perhaps lower in rev-vdW-DF2, r²SCAN+rVV10 and optB88-vdW. The precursor's carbon has no sink in the model's main runs, so any that stays shuts the face, and limits the growth by assumption. A lack of deposition by the precursor alone, or a window's upper end, is therefore no sign that it's stable. In the other limit, if its carbon can also become graphite with no barrier, which may be too easy, the precursor alone first goes on depositing at 275 °C in rev-vdW-DF2. Only bare C atoms and chains become graphite, so any other fragments can jam the face, and delay that by over 100 K.", "rev-vdW-DF2": 323.0, "r²SCAN+rVV10": 323.0, "optB88-vdW": 323.0}, {"member": "Rh(111)", "note": "None up to 923 K in RPBE. Perhaps lower in rev-vdW-DF2, r²SCAN+rVV10 and optB88-vdW. The precursor's carbon has no sink in the model's main runs, so any that stays shuts the face, and limits the growth by assumption. A lack of deposition by the precursor alone, or a window's upper end, is therefore no sign that it's stable. In the other limit, if its carbon can also become graphite with no barrier, which may be too easy, the precursor alone first goes on depositing at 325 °C in rev-vdW-DF2. Only bare C atoms and chains become graphite, so any other fragments can jam the face, and delay that by over 100 K.", "rev-vdW-DF2": 323.0, "r²SCAN+rVV10": 323.0, "optB88-vdW": 323.0}, {"member": "Rh(211)", "note": "Perhaps lower in rev-vdW-DF2, r²SCAN+rVV10, optB88-vdW and RPBE. At 125 to 175 °C in RPBE the deposit rises in step with the precursor's dose, though the precursor alone deposits almost nothing. That run has only the shared steps, and may crowd the precursor's own O, N or Si differently, so either result may be false. In the model all sites are alike, and each fragment and top has the best place that was found, so on this face every site can act as the step's edge, and the terraces have no paths of their own. As the precursor lands, a ligand already lets go of much of its hold on the metal, so its binding includes that, and its first barriers aren't those of the whole molecule. Whether a search finds such a form is partly chance, and can make similar precursors' binding differ by over 2 eV. The precursor's carbon has no sink in the model's main runs, so any that stays shuts the face, and limits the growth by assumption. A lack of deposition by the precursor alone, or a window's upper end, is therefore no sign that it's stable. In the other limit, if its carbon can also become graphite with no barrier, which may be too easy, the precursor alone first goes on depositing at 275 °C in rev-vdW-DF2. Only bare C atoms and chains become graphite, so any other fragments can jam the face, and delay that by over 100 K.", "rev-vdW-DF2": 323.0, "r²SCAN+rVV10": 323.0, "optB88-vdW": 323.0, "RPBE": 323.0}], "agreement": {"margin": 25.0, "all methods but RPBE": {"on_each_member's_sign": {"agree": 3, "disagree": 0}, "on_each_pair's_order": {"agree": 0, "disagree": 0, "too_close_to_tell": 3}}, "all methods": {"on_each_member's_sign": {"agree": 3, "disagree": 0}, "on_each_pair's_order": {"agree": 0, "disagree": 0, "too_close_to_tell": 3}}, "r²SCAN+rVV10 against rev-vdW-DF2": {"on_each_member's_sign": {"agree": 3, "disagree": 0}, "on_each_pair's_order": {"agree": 0, "disagree": 0, "too_close_to_tell": 3}, "mean_difference": 0.0, "mean_absolute_difference_as_percent_of_the_mean_size": 0.0, "mean_absolute_difference_in_changes_between_members_as_percent_of_their_mean_size": null}, "optB88-vdW against rev-vdW-DF2": {"on_each_member's_sign": {"agree": 3, "disagree": 0}, "on_each_pair's_order": {"agree": 0, "disagree": 0, "too_close_to_tell": 3}, "mean_difference": 0.0, "mean_absolute_difference_as_percent_of_the_mean_size": 0.0, "mean_absolute_difference_in_changes_between_members_as_percent_of_their_mean_size": null}}}, {"quantity": "the lowest temperature at which the precursor by itself goes on depositing if its carbon can also become graphite with no barrier, in K", "methods_and_checks": ["Our own mean-field simulations of thermal ALD on one face of the film, every 25 °C from 50 to 650 °C, with rate constants from plane-wave DFT: rev-vdW-DF2's structures and vibrations, and each functional's single points. Doses are 10 Pa of the precursor for 2 s and 100 Pa of each co-reactant for 10 s. optB88-vdW is close kin to rev-vdW-DF2, and RPBE has no dispersion, which can give a molecule a false barrier to landing. The model has only the film's own surface and buries free carbon only where a quantity says so, so it can miss the decomposition that ends a real window. It assumes that by-products never return, so that an uphill cycle can run, that a dose of Si or B limits itself, and that just one layer of a compound film can react in a cycle, and mixes freely. It also assumes that H and a co-reactant's own species don't crowd the precursor's, though in DFT's layers they do. Many windows rest on that, so a note gives rev-vdW-DF2's value with shared crowding where it differs. Each cycle has its own list of steps, whose choice can change a carbon-bearing precursor's growth hundreds of times, and decide whether there is any. A full layer can jam, since a step's products need their whole size in it, which can give a false lack of growth. Growth can be very sensitive to those sizes: making one residue 7% smaller cut one cycle's a hundredfold, and giving fragments that differ only in H their own sizes, in place of one, moved some onsets by over 200 K, in several functionals alike. Growth counts as the film's where it's near its composition, the precursor doesn't go on depositing with its residues, and no one foreign solid stays favoured, with over one atom a nm² of its foreign elements on the face, through all the doses (in unlimited growth, the precursor's) of the last cycle, or of most of the last ones where they swing. One usually is after some dose, so a real film may be impure. Growth doesn't count as self-limited where a longer dose of the precursor, or of a co-reactant with Al or Zn, was found to raise the deposit steeply, to several layers. All four functionals put every checked deposition from a halide, a carbonyl or RuO4 too far uphill, by about half of its enthalpy's mean size, so a lack of growth, or etching, may be false even where they agree. This model missed our pass mark against published processes (70% of each outcome right, and temperatures within 50 K, better than guessing their median and 75% in order). So did an earlier version, whose cases guided its changes. It ran at its own doses, on flat faces, and is fitted to no case, but wasn't built blind to any. Growth counted, self-limited or not, at any temperature that the paper tried, unless one foreign solid stayed favoured. The figures are rev-vdW-DF2's. Its new cases are too few for a pass. Of 6 processes that grew the metal, it grew it in 3, but all of those are just old cases with one more dose. In 6 that grew an oxide or a nitride, it grew no metal, but nothing else either. For 7 precursors, its temperatures of decomposition were a mean 219 K from the published ones (42% of the absolute temperature; +162 K with its sign), or 120 K (23%; +40 K) if their carbon can become graphite, against 85 K for guessing their median. Many of the published ones are only upper bounds, and one is disputed. On the old cases, which are no test of the changes, it grew the metal in 19 of the 24 that did (RPBE in 4, and rev-vdW-DF2 in 2 if every adsorbate crowds every other), and wrongly in 3 of the 11 that didn't. It was off by 78 K (16%; +58 K) in 18 lowest reported temperatures of growth, against 47 K for guessing, and by 267 K (50%; +255 K) in 8 of decomposition, or 126 K (24%; +37 K) with graphite, against 86 K. Temperatures outside 50 to 650 °C count as those ends, and without graphite 9 of the 15 precursors didn't decompose below 650 °C. Most of the processes that grew the metal burn the ligands of Ru, Rh or Ir, and none confirms the model's growth from a chloride, or of a silicide or an aluminide. The model also missed our pass mark on published processes for Co, Cu, Ni, Pt, W and four nitrides, with no silicide or aluminide among them. They were listed beforehand, but the model was then changed after runs on closely related cycles, and a few weren't calculated. In rev-vdW-DF2 it grew the metal in 13 of 15 that did (7 if every adsorbate crowds every other, and 4 in RPBE), though two of those were only a Cu precursor's own decomposition. The count stayed at 13 until more of nitrogen's steps were added, which made it 14, but that came after these results had been seen, so the gain is no test. It grew the metal in just 2 of 12 more that had been set aside as poorer tests. It grew a conducting nitride in 2 of 10 that did, and only from 450 °C. Of 28 that gave an oxide, another nitride or nothing, it wrongly grew the conductor in 11 (4 with that crowding), and nothing in 14. With O₂ or O₃ as the only co-reactant, all 12 processes of Co, Cu, Ni and W really gave oxides, but it gave the metal in 7. It was off by a mean 122 K (23% of the absolute temperature; +89 K with its sign) in 11 lowest reported temperatures of growth, most of all on the nitrides, against 79 K for guessing their median. In 11 temperatures of decomposition, many only bounds and none on Cu or Ni, it was off by 264 K (51%; +264 K), or 135 K (26%; +84 K) with graphite, against 66 K. Those figures count as 650 °C the 2 that didn't grow below that, and the 7 that didn't decompose (1 with graphite)."], "members": [{"member": "Rh(100)", "note": "No temperature can be given in RPBE. With shared crowding, 573 K. The precursor's carbon has no sink in the model's main runs, so any that stays shuts the face, and limits the growth by assumption. A lack of deposition by the precursor alone, or a window's upper end, is therefore no sign that it's stable. In the other limit, if its carbon can also become graphite with no barrier, which may be too easy, the precursor alone first goes on depositing at 275 °C in rev-vdW-DF2. Only bare C atoms and chains become graphite, so any other fragments can jam the face, and delay that by over 100 K.", "rev-vdW-DF2": 548.0, "r²SCAN+rVV10": 598.0, "optB88-vdW": 548.0}, {"member": "Rh(111)", "note": "No temperature can be given in RPBE. The precursor's carbon has no sink in the model's main runs, so any that stays shuts the face, and limits the growth by assumption. A lack of deposition by the precursor alone, or a window's upper end, is therefore no sign that it's stable. In the other limit, if its carbon can also become graphite with no barrier, which may be too easy, the precursor alone first goes on depositing at 325 °C in rev-vdW-DF2. Only bare C atoms and chains become graphite, so any other fragments can jam the face, and delay that by over 100 K.", "rev-vdW-DF2": 598.0, "r²SCAN+rVV10": 623.0, "optB88-vdW": 598.0}, {"member": "Rh(211)", "note": "Perhaps lower in RPBE. At 125 to 175 °C in RPBE the deposit rises in step with the precursor's dose, though the precursor alone deposits almost nothing. That run has only the shared steps, and may crowd the precursor's own O, N or Si differently, so either result may be false. In the model all sites are alike, and each fragment and top has the best place that was found, so on this face every site can act as the step's edge, and the terraces have no paths of their own. As the precursor lands, a ligand already lets go of much of its hold on the metal, so its binding includes that, and its first barriers aren't those of the whole molecule. Whether a search finds such a form is partly chance, and can make similar precursors' binding differ by over 2 eV. The precursor's carbon has no sink in the model's main runs, so any that stays shuts the face, and limits the growth by assumption. A lack of deposition by the precursor alone, or a window's upper end, is therefore no sign that it's stable. In the other limit, if its carbon can also become graphite with no barrier, which may be too easy, the precursor alone first goes on depositing at 275 °C in rev-vdW-DF2. Only bare C atoms and chains become graphite, so any other fragments can jam the face, and delay that by over 100 K.", "rev-vdW-DF2": 548.0, "r²SCAN+rVV10": 573.0, "optB88-vdW": 548.0, "RPBE": 323.0}], "agreement": {"margin": 25.0, "all methods but RPBE": {"on_each_member's_sign": {"agree": 3, "disagree": 0}, "on_each_pair's_order": {"agree": 1, "disagree": 0, "too_close_to_tell": 2}}, "all methods": {"on_each_member's_sign": {"agree": 3, "disagree": 0}, "on_each_pair's_order": {"agree": 1, "disagree": 0, "too_close_to_tell": 2}}, "r²SCAN+rVV10 against rev-vdW-DF2": {"on_each_member's_sign": {"agree": 3, "disagree": 0}, "on_each_pair's_order": {"agree": 1, "disagree": 0, "too_close_to_tell": 2}, "mean_difference": 33.3, "mean_absolute_difference_as_percent_of_the_mean_size": 5.9, "mean_absolute_difference_in_changes_between_members_as_percent_of_their_mean_size": 50.0}, "optB88-vdW against rev-vdW-DF2": {"on_each_member's_sign": {"agree": 3, "disagree": 0}, "on_each_pair's_order": {"agree": 2, "disagree": 0, "too_close_to_tell": 1}, "mean_difference": 0.0, "mean_absolute_difference_as_percent_of_the_mean_size": 0.0, "mean_absolute_difference_in_changes_between_members_as_percent_of_their_mean_size": 0.0}}}, {"quantity": "the width of the film's window of self-limited growth up to 400 °C, in K (25 for each temperature in it)", "methods_and_checks": ["Our own mean-field simulations of thermal ALD on one face of the film, every 25 °C from 50 to 650 °C, with rate constants from plane-wave DFT: rev-vdW-DF2's structures and vibrations, and each functional's single points. Doses are 10 Pa of the precursor for 2 s and 100 Pa of each co-reactant for 10 s. optB88-vdW is close kin to rev-vdW-DF2, and RPBE has no dispersion, which can give a molecule a false barrier to landing. The model has only the film's own surface and buries free carbon only where a quantity says so, so it can miss the decomposition that ends a real window. It assumes that by-products never return, so that an uphill cycle can run, that a dose of Si or B limits itself, and that just one layer of a compound film can react in a cycle, and mixes freely. It also assumes that H and a co-reactant's own species don't crowd the precursor's, though in DFT's layers they do. Many windows rest on that, so a note gives rev-vdW-DF2's value with shared crowding where it differs. Each cycle has its own list of steps, whose choice can change a carbon-bearing precursor's growth hundreds of times, and decide whether there is any. A full layer can jam, since a step's products need their whole size in it, which can give a false lack of growth. Growth can be very sensitive to those sizes: making one residue 7% smaller cut one cycle's a hundredfold, and giving fragments that differ only in H their own sizes, in place of one, moved some onsets by over 200 K, in several functionals alike. Growth counts as the film's where it's near its composition, the precursor doesn't go on depositing with its residues, and no one foreign solid stays favoured, with over one atom a nm² of its foreign elements on the face, through all the doses (in unlimited growth, the precursor's) of the last cycle, or of most of the last ones where they swing. One usually is after some dose, so a real film may be impure. Growth doesn't count as self-limited where a longer dose of the precursor, or of a co-reactant with Al or Zn, was found to raise the deposit steeply, to several layers. All four functionals put every checked deposition from a halide, a carbonyl or RuO4 too far uphill, by about half of its enthalpy's mean size, so a lack of growth, or etching, may be false even where they agree. This model missed our pass mark against published processes (70% of each outcome right, and temperatures within 50 K, better than guessing their median and 75% in order). So did an earlier version, whose cases guided its changes. It ran at its own doses, on flat faces, and is fitted to no case, but wasn't built blind to any. Growth counted, self-limited or not, at any temperature that the paper tried, unless one foreign solid stayed favoured. The figures are rev-vdW-DF2's. Its new cases are too few for a pass. Of 6 processes that grew the metal, it grew it in 3, but all of those are just old cases with one more dose. In 6 that grew an oxide or a nitride, it grew no metal, but nothing else either. For 7 precursors, its temperatures of decomposition were a mean 219 K from the published ones (42% of the absolute temperature; +162 K with its sign), or 120 K (23%; +40 K) if their carbon can become graphite, against 85 K for guessing their median. Many of the published ones are only upper bounds, and one is disputed. On the old cases, which are no test of the changes, it grew the metal in 19 of the 24 that did (RPBE in 4, and rev-vdW-DF2 in 2 if every adsorbate crowds every other), and wrongly in 3 of the 11 that didn't. It was off by 78 K (16%; +58 K) in 18 lowest reported temperatures of growth, against 47 K for guessing, and by 267 K (50%; +255 K) in 8 of decomposition, or 126 K (24%; +37 K) with graphite, against 86 K. Temperatures outside 50 to 650 °C count as those ends, and without graphite 9 of the 15 precursors didn't decompose below 650 °C. Most of the processes that grew the metal burn the ligands of Ru, Rh or Ir, and none confirms the model's growth from a chloride, or of a silicide or an aluminide. The model also missed our pass mark on published processes for Co, Cu, Ni, Pt, W and four nitrides, with no silicide or aluminide among them. They were listed beforehand, but the model was then changed after runs on closely related cycles, and a few weren't calculated. In rev-vdW-DF2 it grew the metal in 13 of 15 that did (7 if every adsorbate crowds every other, and 4 in RPBE), though two of those were only a Cu precursor's own decomposition. The count stayed at 13 until more of nitrogen's steps were added, which made it 14, but that came after these results had been seen, so the gain is no test. It grew the metal in just 2 of 12 more that had been set aside as poorer tests. It grew a conducting nitride in 2 of 10 that did, and only from 450 °C. Of 28 that gave an oxide, another nitride or nothing, it wrongly grew the conductor in 11 (4 with that crowding), and nothing in 14. With O₂ or O₃ as the only co-reactant, all 12 processes of Co, Cu, Ni and W really gave oxides, but it gave the metal in 7. It was off by a mean 122 K (23% of the absolute temperature; +89 K with its sign) in 11 lowest reported temperatures of growth, most of all on the nitrides, against 79 K for guessing their median. In 11 temperatures of decomposition, many only bounds and none on Cu or Ni, it was off by 264 K (51%; +264 K), or 135 K (26%; +84 K) with graphite, against 66 K. Those figures count as 650 °C the 2 that didn't grow below that, and the 7 that didn't decompose (1 with graphite)."], "members": [{"member": "Rh(100)", "note": "With shared crowding, 75 K. The precursor's own deposition leaves 100 K of rev-vdW-DF2's window if its carbon can also become graphite with no barrier. At 300 °C rev-vdW-DF2 favours solid C after Rh(EtCp)(chd), by 0.79 eV an atom; and RhO2 after O3, by 0.44 eV an atom. The model keeps such atoms on top, for another dose to remove, so a real film may be less pure, or that solid. The precursor's carbon has no sink in the model's main runs, so any that stays shuts the face, and limits the growth by assumption. A lack of deposition by the precursor alone, or a window's upper end, is therefore no sign that it's stable. In the other limit, if its carbon can also become graphite with no barrier, which may be too easy, the precursor alone first goes on depositing at 275 °C in rev-vdW-DF2. Only bare C atoms and chains become graphite, so any other fragments can jam the face, and delay that by over 100 K. RhO2 leaves as fast as its vapour pressure in the model allows at 350 to 450 °C in RPBE. That rate is an upper bound, and the pressure can be several powers of ten off, so any etching, onset or end of growth there is unsure. Up to 400 °C the film is etched as RhO2 in only some functionals (375 to 400 °C in RPBE), so that may be their error. At 375 °C that gas's vapour pressure is about 1e-17 Pa in rev-vdW-DF2, 1e-23 Pa in r²SCAN+rVV10, 1e-18 Pa in optB88-vdW and 1e-5 Pa in RPBE. Near or below the simulated amounts of O*, DFT's layers rebuild the face or react, so their saturation is unsure, and a real face may go on reacting.", "rev-vdW-DF2": 250.0, "r²SCAN+rVV10": 200.0, "optB88-vdW": 250.0, "RPBE": 0.0}, {"member": "Rh(111)", "note": "With shared crowding, 0 K. The precursor's own deposition leaves 150 K of rev-vdW-DF2's window if its carbon can also become graphite with no barrier. At 300 °C rev-vdW-DF2 favours solid C after Rh(EtCp)(chd), by 0.72 eV an atom; and RhO2 after O3, by 1.18 eV an atom. The model keeps such atoms on top, for another dose to remove, so a real film may be less pure, or that solid. The precursor's carbon has no sink in the model's main runs, so any that stays shuts the face, and limits the growth by assumption. A lack of deposition by the precursor alone, or a window's upper end, is therefore no sign that it's stable. In the other limit, if its carbon can also become graphite with no barrier, which may be too easy, the precursor alone first goes on depositing at 325 °C in rev-vdW-DF2. Only bare C atoms and chains become graphite, so any other fragments can jam the face, and delay that by over 100 K. RhO2 leaves as fast as its vapour pressure in the model allows at 350 °C in RPBE. That rate is an upper bound, and the pressure can be several powers of ten off, so any etching, onset or end of growth there is unsure.", "rev-vdW-DF2": 250.0, "r²SCAN+rVV10": 225.0, "optB88-vdW": 225.0, "RPBE": 0.0}, {"member": "Rh(211)", "note": "With shared crowding, 25 K. The precursor's own deposition leaves 125 K of rev-vdW-DF2's window if its carbon can also become graphite with no barrier. At 275 °C rev-vdW-DF2 favours solid C after Rh(EtCp)(chd), by 0.60 eV an atom; and RhO2 after O3, by 1.03 eV an atom. The model keeps such atoms on top, for another dose to remove, so a real film may be less pure, or that solid. At 125 to 175 °C in RPBE the deposit rises in step with the precursor's dose, though the precursor alone deposits almost nothing. That run has only the shared steps, and may crowd the precursor's own O, N or Si differently, so either result may be false. In the model all sites are alike, and each fragment and top has the best place that was found, so on this face every site can act as the step's edge, and the terraces have no paths of their own. As the precursor lands, a ligand already lets go of much of its hold on the metal, so its binding includes that, and its first barriers aren't those of the whole molecule. Whether a search finds such a form is partly chance, and can make similar precursors' binding differ by over 2 eV. The precursor's carbon has no sink in the model's main runs, so any that stays shuts the face, and limits the growth by assumption. A lack of deposition by the precursor alone, or a window's upper end, is therefore no sign that it's stable. In the other limit, if its carbon can also become graphite with no barrier, which may be too easy, the precursor alone first goes on depositing at 275 °C in rev-vdW-DF2. Only bare C atoms and chains become graphite, so any other fragments can jam the face, and delay that by over 100 K. RhO2 leaves as fast as its vapour pressure in the model allows at 375 to 650 °C in RPBE. That rate is an upper bound, and the pressure can be several powers of ten off, so any etching, onset or end of growth there is unsure. At 150 °C in rev-vdW-DF2; 175 °C in optB88-vdW the cycles don't settle, but swing, and their mean is given. Such swings need the model's uniform layer, and may not be real. Up to 400 °C the film is etched as RhO2 in only some functionals (400 °C in RPBE), so that may be their error. At 400 °C that gas's vapour pressure is about 1e-16 Pa in rev-vdW-DF2, 1e-21 Pa in r²SCAN+rVV10, 1e-17 Pa in optB88-vdW and 1e-4 Pa in RPBE. In rev-vdW-DF2 at 50 to 250 and 325 to 650 °C the cycles leave over 1.5 units of adsorbed oxide on each nm². It's crowded by its footprint, a rough rule on which the growth can depend strongly. Near or below the simulated amounts of O*, DFT's layers rebuild the face or react, so their saturation is unsure, and a real face may go on reacting.", "rev-vdW-DF2": 275.0, "r²SCAN+rVV10": 225.0, "optB88-vdW": 250.0, "RPBE": 0.0}], "agreement": {"margin": 25.0, "all methods but RPBE": {"on_each_member's_sign": {"agree": 3, "disagree": 0}, "on_each_pair's_order": {"agree": 0, "disagree": 0, "too_close_to_tell": 3}}, "all methods": {"on_each_member's_sign": {"agree": 0, "disagree": 0, "too_close_to_tell": 3}, "on_each_pair's_order": {"agree": 0, "disagree": 0, "too_close_to_tell": 3}}, "r²SCAN+rVV10 against rev-vdW-DF2": {"on_each_member's_sign": {"agree": 3, "disagree": 0}, "on_each_pair's_order": {"agree": 0, "disagree": 0, "too_close_to_tell": 3}, "mean_difference": -41.7, "mean_absolute_difference_as_percent_of_the_mean_size": 16.1, "mean_absolute_difference_in_changes_between_members_as_percent_of_their_mean_size": null}, "optB88-vdW against rev-vdW-DF2": {"on_each_member's_sign": {"agree": 3, "disagree": 0}, "on_each_pair's_order": {"agree": 0, "disagree": 0, "too_close_to_tell": 3}, "mean_difference": -16.7, "mean_absolute_difference_as_percent_of_the_mean_size": 6.5, "mean_absolute_difference_in_changes_between_members_as_percent_of_their_mean_size": null}, "RPBE against rev-vdW-DF2": {"on_each_member's_sign": {"agree": 0, "disagree": 0, "too_close_to_tell": 3}, "on_each_pair's_order": {"agree": 0, "disagree": 0, "too_close_to_tell": 3}, "mean_difference": -258.0, "mean_absolute_difference_as_percent_of_the_mean_size": 100.0, "mean_absolute_difference_in_changes_between_members_as_percent_of_their_mean_size": null}}}]}